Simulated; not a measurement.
{"material": "Cmcm ZrSi(001) on Fd-3m Lu₂Sn₂O₇(110)", "family": "metals on semiconductors and insulators", "design": {"substrate": "Lu2Sn2O7", "film": "ZrSi", "fit": 1}, "method": "One abrupt interface between two stoichiometric slabs in vacuum, at 0 K, with the film strained to the substrate. Indices are on the axes of each space group's standard setting. Each crystal was relaxed beforehand in r²SCAN+rVV10 in VASP. The learned potential PET-MAD ranked its faces and endings, and with D3 chose the arrangement, and but for magnetic metals and some other magnets set the film's thinning and inner displacements and each slab's far face, which DFT holds as they are. r²SCAN+rVV10 in our DFT code (PAW, 480 eV, dipole correction) relaxed up to 6 Å on each side of the interface, and the same atoms of each slab alone, for up to three pairs of endings. The values are those of the pair with the highest work of separation less the cost of its two cuts, which is the potential's less what the bare slabs gain in DFT. Band edges are those of the unstrained bulk crystals in HSE06, plus any spin–orbit shift from r²SCAN in VASP, lined up by the atoms' potentials in each slab's middle, and followed to the interface along any field there.", "check_against_measurements": {"summary": "The barriers were compared with published measurements on 249 pairs, whatever face was measured and with a pair's two barriers related by its measured gap, and were 0.45 eV off for electrons and 0.53 for holes (root mean square), with the largest misses on wide gaps. Their differences between two substrates under one metal beat predicting none, though for electrons only narrowly without the gaps of over 5 eV, but those between two metals on one substrate didn't: they were 0.44 eV off against 0.38, though 70% of those measured at 0.2 eV or more had the right sign. The works were compared with those of 62 pairs, mostly from liquid drops on ceramics or glass and then raised by 28% (the median by which the solid metals' calculated surface energies exceed their liquids' measured surface tensions), and were 0.76 J/m² too high on average, most of all on nitrides, SiC and diamond, and their differences were worse than predicting none (1.04 against 0.54 J/m²). The dipole is unchecked. Where two metals' barriers were calculated to differ by 0.65 eV or more, the measured difference was typically a third of that, so a ranking of metals is the calculation's, and may not hold in real contacts. The 25 electron barriers that were calculated at 0.6 eV or less, with 1.5 eV or more for holes, were 0.5 eV too low on average. About a fifth of the library was added after this comparison: most of its magnets, ordered alloys and semimetals, every crystal of over 24 atoms, and those with Pr, Nd or a noble gas. Eleven electron barriers with those metals, seven of them Cr's, were then 0.77 eV off, or 0.43 without Cr on BN, which was 2.2 eV too low. Three more were stopped unfinished.", "properties": {"electron barrier": {"bar": "missed, with an error in a change of substrate of 0.63 eV, against a bar of 0.40 and 1.31 for predicting no change", "least_change_taken_as_resolved": "0.65 eV"}, "hole barrier": {"bar": "missed, with an error in a change of substrate of 0.80 eV, against a bar of 0.40 and 1.71 for predicting no change", "least_change_taken_as_resolved": "0.8 eV"}}, "failed": {"a barrier's change between two metals on one substrate": "an error of 0.44 eV, against a bar of 0.40 and 0.38 for predicting no change", "work of separation": "an error in a change of 1.04 J/m², against a bar of 0.45 and 0.54 for predicting no change"}}, "warnings": ["The 4f electrons of Lu are held in the core, as for a trivalent atom, by pslibrary's PAW files with an added f projector that was set by agreement with VASP.", "Nothing tests whether the two crystals would react, or whether this interface could be grown. Other faces, endings or oxygen contents can give very different values."], "caution": "Some of these results are doubtful; see the notes after them.", "substrate": {"formula": "Lu2Sn2O7", "space_group": "Fd-3m", "lattice_lengths_A": [10.24, 10.24, 10.24], "face": "(110)", "cells_in_the_ending": 1, "outer_planes_before_relaxing": "LuSnO₂, O₂ at 0.5 Å, Lu₂Sn₂O₆ at 2.0 Å", "hse06_gap_eV": 4.45, "r2scan_rvv10_gap_without_spin_orbit_coupling_eV": 3.46, "spin_orbit_coupling_included": true, "bare_ionisation_energy_eV": 7.24, "bare_electron_affinity_eV": 2.79}, "film": {"formula": "ZrSi", "space_group": "Cmcm", "lattice_lengths_A": [3.763, 9.933, 3.751], "face": "(001)", "cells_in_the_ending": 1, "outer_planes_before_relaxing": "ZrSi, ZrSi at 1.9 Å", "note": "The lattice lengths are the unstrained crystal's, and the bare levels the strained film's.", "bare_work_function_eV": 3.63}, "fit": "4 cells of ZrSi(001) on 1 of Lu₂Sn₂O₇(110), with [100] along [1-10], in 74.1 Å² and 166 atoms; the film is strained by +3.1% and −3.8% in the plane and +1.2% along its normal", "values": {"electron_barrier_eV": 0.24, "hole_barrier_eV": 4.22, "work_of_separation_J_per_m2": 2.07, "shortest_distance_across_A": 2.01, "interface_dipole_eV": 0.61}, "standard_errors": {"electron_barrier_eV": 0.05, "hole_barrier_eV": 0.05, "interface_dipole_eV": 0.05}, "definitions": {"electron_barrier_eV": "The substrate's conduction edge less the Fermi level.", "hole_barrier_eV": "The Fermi level less the substrate's valence edge.", "work_of_separation_J_per_m2": "The energy to part the interface into two relaxed slabs, with the film still strained.", "shortest_distance_across_A": "The shortest distance between an atom of the substrate and one of the film.", "interface_dipole_eV": "How far joining raises the film's levels against the substrate's, from where a common vacuum level puts them.", "standard_errors": "Rough allowances for tied endings, a field in a slab, charge in r²SCAN's bands or a semimetal's gap on the k-mesh. They aren't statistical, and leave out the method's own error."}, "search": ["the learned potential PET-MAD, with D3's dispersion, relaxed 32 placings, and has a work of separation of 2.31 J/m² for this one", "Lu₂Sn₂O₇ ends, before relaxing and in one cell of its face, in LuSnO₂, O₂ at 0.5 Å, Lu₂Sn₂O₆ at 2.0 Å", "ZrSi ends, before relaxing and in one cell of its face, in ZrSi, ZrSi at 1.9 Å"], "other_endings": [], "bonding": "shortest distance across 2.01 Å (Zr–O, the film's atom first); contacts within 1.17 times their covalent radii and 0.7 Å of both atoms' shortest: Zr–O 9.4 per nm² at 2.01–2.36 Å, Si–Sn 2.7 per nm² at 2.66 Å, Si–Lu 2.7 per nm² at 2.95 Å", "structure": {"cell_A": [[7.241, 0.0, 0.0], [0.0, 10.24, 0.0], [0.0, 0.0, 44.8]], "symbols": "O O Lu Sn O O Lu Lu Sn Sn O O O O O O O O O O Lu Lu Sn Sn O O O O Lu Lu Sn Sn O O O O O O O O O O Lu Lu Sn Sn O O O O Lu Lu Sn Sn O O O O O O O O O O Lu Lu Sn Sn O O O O Lu Lu Sn Sn O O O O O O O O O O Lu Lu Sn Sn O O O O Lu Lu Sn Sn O O O O O O O O Lu Sn O O Zr Si Zr Si Zr Si Zr Si Zr Si Zr Si Zr Si Zr Si Zr Si Zr Si Zr Si Zr Si Zr Si Zr Si Zr Si Zr Si Zr Si Zr Si Zr Si Zr Si Zr Si Zr Si Zr Si Zr Si Zr Si Zr Si Zr Si Zr Si", "substrate_atoms": 110, "positions_from_the_learned_potential_A": [[5.52, 7.59, 6.58], [1.72, 7.59, 6.58], [3.62, 8.93, 6.88], [7.24, 8.69, 6.77], [1.47, 10.15, 6.91], [5.76, 10.15, 6.91], [1.82, 6.45, 8.58], [5.42, 6.45, 8.58], [1.73, 1.21, 8.44], [5.51, 1.21, 8.44], [3.62, 7.94, 8.67], [7.24, 5.31, 8.64], [7.24, 2.2, 8.37], [3.62, 0.84, 7.92], [7.24, 8.06, 8.65], [3.62, 5.1, 8.43], [1.66, 0.01, 10.07], [2.06, 2.61, 9.89], [5.17, 2.61, 9.89], [5.58, 0.01, 10.07], [7.24, 3.9, 10.19], [3.62, 8.85, 10.58], [0.0, 9.01, 10.39], [3.62, 3.92, 10.12], [5.68, 7.73, 10.7], [5.18, 5.11, 10.63], [2.05, 5.11, 10.63], [1.56, 7.73, 10.7], [5.41, 1.36, 12.14], [1.83, 1.36, 12.14], [5.45, 6.37, 12.18], [1.79, 6.37, 12.18], [7.24, 2.58, 12.12], [3.62, 0.04, 12.22], [3.62, 7.31, 12.21], [7.24, 5.46, 12.2], [3.62, 2.96, 12.07], [0.0, 9.95, 12.16], [5.19, 5.12, 13.74], [5.67, 7.68, 13.74], [1.57, 7.68, 13.74], [2.05, 5.12, 13.74], [3.62, 8.96, 13.98], [0.0, 3.84, 13.98], [3.62, 3.84, 13.98], [0.0, 8.96, 13.98], [2.05, 2.56, 14.22], [1.57, 0.0, 14.22], [5.67, 10.24, 14.22], [5.19, 2.56, 14.22], [1.81, 6.4, 15.79], [5.43, 6.4, 15.79], [1.81, 1.28, 15.79], [5.43, 1.28, 15.79], [3.62, 7.68, 15.79], [0.0, 5.12, 15.79], [0.0, 2.22, 15.79], [3.62, 0.34, 15.79], [0.0, 8.02, 15.79], [3.62, 4.78, 15.79], [1.57, 0.0, 17.36], [2.05, 2.56, 17.36], [5.19, 2.56, 17.36], [5.67, 0.0, 17.36], [0.0, 3.84, 17.6], [3.62, 8.96, 17.6], [0.0, 8.96, 17.6], [3.62, 3.84, 17.6], [5.67, 7.68, 17.84], [5.19, 5.12, 17.84], [2.05, 5.12, 17.84], [1.57, 7.68, 17.84], [5.44, 1.27, 19.35], [1.8, 1.27, 19.34], [5.44, 6.4, 19.38], [1.8, 6.4, 19.38], [0.0, 2.54, 19.43], [3.62, 0.02, 19.37], [3.62, 7.34, 19.41], [7.24, 5.47, 19.39], [3.62, 2.85, 19.57], [0.0, 9.91, 19.51], [5.16, 5.05, 20.86], [5.73, 7.7, 20.93], [1.51, 7.7, 20.93], [2.08, 5.05, 20.86], [3.62, 8.87, 21.06], [0.0, 4.0, 21.14], [3.62, 3.82, 21.42], [0.0, 9.02, 21.37], [1.91, 2.67, 21.88], [1.71, 10.23, 21.67], [5.53, 10.23, 21.67], [5.33, 2.67, 21.88], [1.84, 6.3, 22.84], [5.4, 6.3, 22.85], [1.85, 1.26, 23.28], [5.38, 1.26, 23.28], [3.62, 7.76, 22.8], [7.24, 5.19, 22.85], [7.24, 0.93, 23.96], [3.62, 0.38, 23.87], [0.0, 8.02, 23.15], [3.62, 4.95, 23.07], [1.92, 2.04, 25.21], [5.32, 2.04, 25.21], [3.62, 8.51, 24.75], [0.01, 8.47, 25.2], [5.08, 6.94, 24.9], [2.15, 6.95, 24.9], [0.0, 1.49, 38.03], [0.0, 4.48, 38.22], [5.43, 3.58, 36.3], [5.43, 0.73, 36.25], [0.0, 1.49, 34.37], [0.0, 4.31, 34.37], [5.43, 3.58, 32.49], [5.44, 0.75, 32.49], [0.0, 1.46, 30.59], [0.0, 4.3, 30.62], [5.43, 3.61, 28.72], [5.47, 0.85, 28.57], [0.0, 1.59, 26.19], [0.0, 4.44, 26.84], [5.43, 6.61, 38.03], [5.43, 9.6, 38.22], [3.62, 8.7, 36.3], [3.62, 5.85, 36.25], [5.44, 6.61, 34.37], [5.43, 9.43, 34.37], [3.62, 8.7, 32.49], [3.63, 5.87, 32.49], [5.43, 6.62, 30.61], [5.42, 9.46, 30.59], [3.62, 8.71, 28.66], [3.62, 5.87, 28.74], [5.47, 6.54, 26.81], [5.4, 9.56, 26.8], [3.62, 1.49, 38.03], [3.62, 4.48, 38.22], [1.81, 3.58, 36.3], [1.81, 0.73, 36.25], [3.62, 1.49, 34.37], [3.62, 4.31, 34.37], [1.81, 3.58, 32.49], [1.81, 0.75, 32.49], [3.63, 1.48, 30.56], [3.62, 4.31, 30.62], [1.82, 3.61, 28.72], [1.78, 0.85, 28.57], [3.62, 1.57, 26.39], [3.63, 4.46, 26.86], [1.81, 6.61, 38.03], [1.81, 9.6, 38.22], [0.0, 8.7, 36.3], [0.0, 5.85, 36.25], [1.81, 6.61, 34.37], [1.81, 9.43, 34.37], [0.0, 8.7, 32.49], [0.0, 5.87, 32.49], [1.82, 6.62, 30.61], [1.83, 9.46, 30.59], [0.0, 8.75, 28.75], [0.0, 5.84, 28.78], [1.78, 6.54, 26.81], [1.84, 9.56, 26.81]], "relaxed_positions_A": [[5.52, 7.59, 6.58], [1.72, 7.59, 6.58], [3.62, 8.93, 6.88], [7.24, 8.69, 6.77], [1.47, 10.15, 6.91], [5.76, 10.15, 6.91], [1.82, 6.45, 8.58], [5.42, 6.45, 8.58], [1.73, 1.21, 8.44], [5.51, 1.21, 8.44], [3.62, 7.94, 8.67], [7.24, 5.31, 8.64], [7.24, 2.2, 8.37], [3.62, 0.84, 7.92], [7.24, 8.06, 8.65], [3.62, 5.1, 8.43], [1.66, 0.01, 10.07], [2.06, 2.61, 9.89], [5.17, 2.61, 9.89], [5.58, 0.01, 10.07], [7.24, 3.9, 10.19], [3.62, 8.85, 10.58], [0.0, 9.01, 10.39], [3.62, 3.92, 10.12], [5.68, 7.73, 10.7], [5.18, 5.11, 10.63], [2.05, 5.11, 10.63], [1.56, 7.73, 10.7], [5.41, 1.36, 12.14], [1.83, 1.36, 12.14], [5.45, 6.37, 12.18], [1.79, 6.37, 12.18], [7.24, 2.58, 12.12], [3.62, 0.04, 12.22], [3.62, 7.31, 12.21], [7.24, 5.46, 12.2], [3.62, 2.96, 12.07], [0.0, 9.95, 12.16], [5.19, 5.12, 13.74], [5.67, 7.68, 13.74], [1.57, 7.68, 13.74], [2.05, 5.12, 13.74], [3.62, 8.96, 13.98], [0.0, 3.84, 13.98], [3.62, 3.84, 13.98], [0.0, 8.96, 13.98], [2.05, 2.56, 14.22], [1.57, 0.0, 14.22], [5.67, 10.24, 14.22], [5.19, 2.56, 14.22], [1.81, 6.4, 15.79], [5.43, 6.4, 15.79], [1.81, 1.28, 15.79], [5.43, 1.28, 15.79], [3.62, 7.68, 15.79], [0.0, 5.12, 15.79], [0.0, 2.22, 15.79], [3.62, 0.34, 15.79], [0.0, 8.02, 15.79], [3.62, 4.78, 15.79], [1.57, 0.0, 17.36], [2.05, 2.56, 17.36], [5.19, 2.56, 17.36], [5.67, 0.0, 17.36], [0.0, 3.84, 17.6], [3.62, 8.96, 17.6], [0.0, 8.96, 17.6], [3.62, 3.84, 17.6], [5.67, 7.68, 17.84], [5.19, 5.12, 17.84], [2.05, 5.12, 17.84], [1.57, 7.68, 17.84], [5.44, 1.26, 19.38], [1.8, 1.26, 19.38], [5.43, 6.4, 19.38], [1.81, 6.4, 19.38], [0.0, 2.54, 19.38], [3.62, 0.02, 19.33], [3.62, 7.36, 19.38], [7.24, 5.46, 19.35], [3.62, 2.82, 19.55], [0.0, 9.93, 19.48], [5.17, 5.03, 20.83], [5.72, 7.7, 20.9], [1.52, 7.7, 20.9], [2.08, 5.03, 20.83], [3.62, 8.88, 21.05], [0.0, 4.0, 21.11], [3.62, 3.81, 21.4], [0.0, 9.02, 21.35], [1.89, 2.64, 21.79], [1.72, 10.24, 21.57], [5.52, 10.24, 21.57], [5.35, 2.64, 21.79], [1.84, 6.3, 22.81], [5.4, 6.3, 22.81], [1.86, 1.25, 23.25], [5.38, 1.25, 23.24], [3.62, 7.72, 22.74], [7.24, 5.21, 22.76], [7.24, 0.84, 23.93], [3.62, 0.28, 23.73], [-0.0, 7.99, 23.09], [3.62, 4.97, 23.02], [1.95, 2.1, 25.12], [5.29, 2.1, 25.12], [3.62, 8.47, 24.69], [0.0, 8.55, 25.14], [5.12, 6.98, 24.82], [2.12, 6.98, 24.82], [0.0, 1.53, 37.99], [-0.0, 4.53, 38.19], [5.43, 3.62, 36.26], [5.43, 0.77, 36.21], [0.0, 1.53, 34.33], [0.0, 4.35, 34.34], [5.43, 3.63, 32.45], [5.43, 0.79, 32.45], [0.0, 1.51, 30.54], [0.0, 4.34, 30.59], [5.44, 3.66, 28.67], [5.48, 0.9, 28.53], [0.0, 1.62, 26.16], [0.0, 4.46, 26.75], [5.43, 6.65, 37.99], [5.43, 9.65, 38.19], [3.62, 8.74, 36.26], [3.62, 5.89, 36.21], [5.43, 6.65, 34.33], [5.43, 9.47, 34.34], [3.62, 8.75, 32.45], [3.62, 5.91, 32.45], [5.43, 6.66, 30.56], [5.42, 9.51, 30.54], [3.62, 8.76, 28.63], [3.62, 5.9, 28.68], [5.45, 6.55, 26.75], [5.41, 9.6, 26.75], [3.62, 1.53, 37.99], [3.62, 4.53, 38.19], [1.81, 3.62, 36.26], [1.81, 0.77, 36.21], [3.62, 1.53, 34.33], [3.62, 4.35, 34.34], [1.81, 3.63, 32.45], [1.81, 0.79, 32.45], [3.62, 1.51, 30.52], [3.62, 4.34, 30.57], [1.81, 3.66, 28.67], [1.77, 0.9, 28.53], [3.62, 1.62, 26.39], [3.62, 4.46, 26.78], [1.81, 6.65, 37.99], [1.81, 9.65, 38.19], [0.0, 8.74, 36.26], [0.0, 5.89, 36.21], [1.81, 6.65, 34.33], [1.81, 9.47, 34.34], [0.0, 8.75, 32.45], [0.0, 5.91, 32.45], [1.82, 6.66, 30.56], [1.82, 9.51, 30.54], [0.0, 8.75, 28.68], [0.0, 5.88, 28.71], [1.79, 6.55, 26.75], [1.84, 9.6, 26.75]], "largest_force_eV_per_A": 0.053}, "notes_on_the_results": {"known_limit": "An outer plane is only partly filled on Lu₂Sn₂O₇(110) (which keeps LuSnO₂ of a plane of Lu₂Sn₂O₄). Such a face's bare levels may be far from a real surface's, and so may the line-up where the crystals hardly bond. The crystals have begun to react or mix, which the values include, where atoms have lost at least half of their shortest bonds to their own crystal and are bonded to the other: 3 O of Lu₂Sn₂O₇ (from Sn to Zr) and 1 Sn of Lu₂Sn₂O₇ (from O to Si). Against measurements of liquid metals on crystals with a gap, this method's works of separation did worse than predicting no change. They are those of ideal, clean faces, and can be many times the measured ones, above all on diamond, SiC and nitrides. Where our DFT code holds a lanthanide's 4f shell in the core, it uses pslibrary's PAW files with an added f projector. That projector was set by agreement with VASP, so a repeat in VASP isn't wholly independent.", "warnings": ["The slab of Lu₂Sn₂O₇ carries a field, by which its levels are put 0.36 eV lower at the interface than in its middle. The values are less sure for that.", "The joined cell has rearranged, moving an atom of O in Lu₂Sn₂O₇ by 2.2 Å, and another search could end elsewhere."]}, "run_times": ["structure search with the learned potential PET-MAD and D3 (166 atoms): 670 s on 16 vCPUs (AMD EPYC).", "r²SCAN+rVV10 potentials and edges of a bulk crystal in our DFT code (22 atoms): 13 s on 16 vCPUs (Intel Xeon).", "HSE06 band edges of a bulk crystal in our DFT code (22 atoms): 126 s on 60 vCPUs (AMD EPYC).", "r²SCAN+rVV10 relaxation of a slab in our DFT code, 2 runs (110 to 166 atoms): 335 to 2,039 s each on 16 vCPUs (Intel Xeon).", "r²SCAN+rVV10 single point of a slab in our DFT code (166 atoms): 747 s on 60 vCPUs (AMD EPYC).", "r²SCAN+rVV10 single point of a slab in our DFT code (110 atoms): 1,051 s on 16 vCPUs (Intel Xeon).", "r²SCAN+rVV10 relaxation of a slab in our DFT code (56 atoms): 43 s on 16 vCPUs (Intel Xeon).", "r²SCAN+rVV10 single point of a slab in our DFT code (56 atoms): 43 s on 16 vCPUs (AMD EPYC)."]}